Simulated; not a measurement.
{"formula": "Ba2Pd2Cu15", "space_group": "R-3m", "property": "orbital make-up of the electronic states", "method": {"name": "r²SCAN, with Löwdin's projections of the states", "program": "our DFT code", "known_error": "In our tests on 61 crystals, our DFT code and VASP agreed within 0.05 eV on a centre and 1 point on a share nine times in ten, but another choice of orbitals often changes a share by 10 to 60% of itself, and typically moves a centre by 0.1 eV, or by 0.3 for an early metal's d and 0.7 for a metal's p."}, "notes": ["Our DFT code projects the states on free atoms' orbitals, made orthogonal by Löwdin's method, and our own script averages over energy, so counts and shares are approximate.", "A shell's centre is the mean energy of the middle 80% of its filled states, over all its element's atoms, and its marks are the means around their 10% and 90% points. Its count includes its share of the bonds, so a formally empty shell has one too.", "Energies are from the Fermi level, and states are counted down to −12 eV, or −17 for Ba 5p. A shell may have gaps between its marks, so its centre is a mean and needn't be a level. Weight in a distant band can pull a mark far out, and the centre too.", "Densities of states are of both spins, and are converged to about 5%, except beside narrow peaks and in dips. Those at the Fermi level are averaged over about 0.1 eV, so beside a steep edge they take in its tail.", "The empty d shell of Ba is projected on for the shares, and not for the counts.", "The d shell of Ba is wide enough to take in part of the neighbours' states, so its weight at the Fermi level can be too high.", "These states are calculated without spin–orbit coupling, which would split Ba 5p."], "caution": "Some of these results are doubtful; see the notes after them.", "structure": {"cell": {"a": 8.847, "c": 12.594}, "sites": [["Ba", "6c", 0, 0, 0.3437], ["Pd", "6c", 0, 0, 0.1034], ["Cu", "9d", 0.5, 0, 0.5], ["Cu", "18f", 0.2822, 0, 0], ["Cu", "18h", 0.1709, 0.8291, 0.4916]], "relaxed_in": "r²SCAN", "starting_structure": "a guess, made by putting other elements into a known structure and scaling its cell"}, "values": {"filled_shells": {"Ba 5p": {"electrons_per_atom": 6.0, "centre_eV": -13.21, "lower_mark_eV": -13.4, "upper_mark_eV": -11.6}, "Pd 4d": {"electrons_per_atom": 9.5, "centre_eV": -2.87, "lower_mark_eV": -4.9, "upper_mark_eV": -1.2}, "Cu 3d": {"electrons_per_atom": 9.8, "centre_eV": -2.9, "lower_mark_eV": -4.2, "upper_mark_eV": -1.8}}, "states_at_the_fermi_level_per_eV_per_atom": 0.3, "mean_states_per_eV_per_atom_in_ranges_from_the_fermi_level": {"−1.5 to 0 eV": 0.45, "−0.3 to 0 eV": 0.34, "0 to 0.3 eV": 0.3, "0 to 1.5 eV": 0.38}, "shares_at_the_fermi_level_percent": {"Cu 3d": 21, "Ba 5d": 15, "Pd 4d": 7, "the rest": 56}, "states_at_the_fermi_level_per_eV_per_atom_of_its_element": {"Ba 5d": 0.44, "Pd 4d": 0.2, "Cu 3d": 0.082}}, "ground_state": {"method": "r²SCAN", "program": "our DFT code", "energy_above_hull_meV_per_atom": 100, "magnetic_order": "none"}, "notes_on_the_results": {"notes": ["Within 1.5 eV of the Fermi level the density of states, per eV and atom and averaged over about 0.1 eV, is highest (1.31) at the lower end of that range. Within 1.5 eV of the Fermi level it is lowest (0.25) at +0.40 eV.", "The rest of the states lies in shells that aren't named, such as most elements' outer s, or in no orbital, as between the atoms. At the Fermi level it is so large that the named shells are a poor description. Most metals' empty p shells aren't projected on, so their neighbours' counts and shares take in part of that weight."]}, "run_times": {"this_property": ["Our DFT code, r²SCAN single point with density of states, 2 runs (19 atoms, 6×6×6 k-mesh, 10×10×10 k-mesh for the density of states): 70 to 95 s each on 16 vCPUs (Intel Xeon).", "Of these, the runs added for the analysis of the shells (methods run: r²SCAN) used 19 vCPU-minutes.", "Of these, the runs added for the analysis of the Fermi level (methods run: r²SCAN) used 25 vCPU-minutes.", "A calculation may also rest on runs that weren't added for it."]}}